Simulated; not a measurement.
{"formula": "Fr2NbNiS4", "space_group": "Fddd", "property": "orbital make-up of the electronic states", "method": {"name": "r²SCAN+rVV10, with Löwdin's projections of the states", "program": "our DFT code", "known_error": "In our tests on 61 crystals, our DFT code and VASP agreed within 0.05 eV on a centre and 1 point on a share nine times in ten, but another choice of orbitals often changes a share by 10 to 60% of itself, and typically moves a centre by 0.1 eV, or by 0.3 for an early metal's d and 0.7 for a metal's p."}, "notes": ["Our DFT code projects the states on free atoms' orbitals, made orthogonal by Löwdin's method, and our own script averages over energy, so counts and shares are approximate.", "A shell's centre is the mean energy of the middle 80% of its filled states, over all its element's atoms, and its marks are the means around their 10% and 90% points. Its count includes its share of the bonds, so a formally empty shell has one too.", "Energies are from the valence-band top, and states are counted down to −12 eV, or −17 for Nb 4d and S 3p. A shell may have gaps between its marks, so its centre is a mean and needn't be a level. Weight in a distant band can pull a mark far out, and the centre too.", "The shares of the highest filled and the lowest empty state are means over any states that are degenerate with them. Those within 0.3 eV can differ, since a flatter band nearby can outweigh that state.", "The rest of the states lies in shells that aren't named, such as most elements' outer s, or in no orbital, as between the atoms. Most metals' empty p shells aren't projected on, so their neighbours' counts and shares take in part of that weight.", "The values leave out spin–orbit coupling.", "The remaining notes are on the crystal's structure and ground state.", "Nearly all the compounds of Fr from which the hull is built are copies of like elements' compounds, so a missing competing phase is likelier than usual.", "r²SCAN's large moments can open a gap in a chalcogenide or pnictide of Fe, Co or Ni that is really a metal, as FeSe is, though a real gap may also be over twice as wide.", "r²SCAN+rVV10 can choose the wrong magnetic order, or give one to a crystal that really has none."], "values": {"filled_shells": {"Ni 3d": {"electrons_per_atom": 8.6, "centre_eV": -1.83, "lower_mark_eV": -4.0, "upper_mark_eV": -0.3}, "Nb 4d": {"electrons_per_atom": 4.0, "centre_eV": null, "lower_mark_eV": null, "upper_mark_eV": -1.1}, "S 3p": {"electrons_per_atom": 4.7, "centre_eV": -3.05, "lower_mark_eV": -4.4, "upper_mark_eV": -1.2}}, "shares_within_0.3_eV_of_the_valence_band_top_percent": {"Ni 3d": 57, "S 3p": 36, "Nb 4d": 3, "the rest": 4}, "shares_within_0.3_eV_of_the_conduction_band_bottom_percent": {"Ni 3d": 64, "S 3p": 25, "Nb 4d": 5, "the rest": 5}, "shares_of_the_highest_filled_state_percent": {"Ni 3d": 54, "S 3p": 39, "Nb 4d": 3, "the rest": 4}, "shares_of_the_lowest_empty_state_percent": {"Ni 3d": 65, "S 3p": 23, "Nb 4d": 5, "the rest": 6}}, "structure": {"origin_choice": 2, "cell": {"a": 5.595, "b": 14.07, "c": 25.195}, "sites": [["Fr", "16g", 0.125, 0.125, 0.4486], ["Ni", "8a", 0.125, 0.125, 0.125], ["Nb", "8b", 0.125, 0.125, 0.625], ["S", "32h", 0.1221, 0.286, 0.3233]], "relaxed_in": "r²SCAN+rVV10", "starting_structure": "a guess, made by putting other elements into another crystal's structure, with its cell estimated from like compounds, by learned potentials and a fit to DFT's volumes"}, "ground_state": {"method": "r²SCAN+rVV10", "program": "our DFT code", "energy_above_hull_meV_per_atom": 7, "magnetic_order": "antiferromagnetic"}, "notes_on_the_results": {"notes": ["Part of Nb 4d lies far down, among the s bands, which pull its lower mark down to −9.3 eV, and can pull its centre too, which comes out at −3.53 eV, so neither is given as a value."]}, "run_times": {"this_property": ["Our DFT code, r²SCAN+rVV10 single point with density of states (32 atoms, 36 k-points, 240-point k-mesh for the density of states, spin-polarised): 8.8 min on 16 vCPUs (Intel Xeon)."]}}